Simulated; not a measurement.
{"material": "Fd-3m Ca₂Ta₂O₇(110) on C2/c LiTa₃O₈(110)", "family": "junctions of semiconductors and insulators", "design": {"substrate": "LiTa3O8", "film": "Ca2Ta2O7", "fit": 1}, "method": "One abrupt interface between two stoichiometric slabs in vacuum, at 0 K, with the film strained to the substrate. Indices are on the axes of each space group's standard setting. Each crystal was relaxed beforehand in r²SCAN+rVV10 in VASP. The learned potential PET-MAD ranked its faces and endings, and with D3 chose the arrangement, and but for magnetic metals and some other magnets set the film's thinning and inner displacements and each slab's far face, which DFT holds as they are. r²SCAN+rVV10 in our DFT code (PAW, 480 eV, dipole correction) relaxed up to 6 Å on each side of the interface, and the same atoms of each slab alone, for up to three pairs of endings. The values are those of the pair with the highest work of separation less the cost of its two cuts, which is the potential's less what the bare slabs gain in DFT. Band edges are those of the unstrained bulk crystals in HSE06, plus any spin–orbit shift from r²SCAN in VASP, lined up by the atoms' potentials in each slab's middle, and followed to the interface along any field there.", "check_against_measurements": {"summary": "The valence offsets were compared with published measurements on 103 pairs, whatever face was measured, and the conduction offsets on 40, many of them derived from measured gaps. They were 0.91 and 0.93 eV off (root mean square). Half of the valence offsets were within 0.38 eV, but 19 missed by over 1 eV, and the worst by 3.9 eV. Sorted afterwards, those with a face that is said to be made neutral by a partly filled plane, or with a warning of a field, did no better than predicting no change, and those with a gap of over 6 eV were about 1.2 eV off. The work and the dipole are unchecked. About a fifth of the library was added after this comparison: most of its magnets, ordered alloys and semimetals, every crystal of over 24 atoms, and those with Pr, Nd or a noble gas.", "properties": {"valence offset": {"bar": "missed, with a mean error in a change of 0.92 eV, against a bar of 0.35 and 1.76 for predicting no change", "least_change_taken_as_resolved": "0.95 eV"}, "conduction offset": {"bar": "missed, with a mean error in a change of 0.70 eV, against a bar of 0.35 and 1.42 for predicting no change", "least_change_taken_as_resolved": "0.95 eV"}}}, "known_limit": "Our DFT code often warns that a k-mesh, which is shifted off Γ, lacks the crystal's symmetry. For 107 bulk crystals with that warning, the HSE06 gaps were within 0.1 eV of VASP's. Its effect on the slabs is untested.", "warnings": ["Nothing tests how far the two crystals would react in time, or whether this interface could be grown. Other faces, endings or oxygen contents can give very different values."], "caution": "Some of these results are doubtful; see the notes after them.", "substrate": {"formula": "LiTa3O8", "space_group": "C2/c", "lattice_lengths_A": [9.385, 11.5, 5.027], "face": "(110)", "cells_in_the_ending": 1, "outer_planes_before_relaxing": "O, O at 1.3 Å, LiTaO at 1.8 Å, O at 2.1 Å (the cut goes through a plane of O₂, and leaves it partly filled, with O)", "on_the_relaxed_bare_face": "each element's outermost atom lies at a depth of 0.0 Å for O, 1.6 Å for Ta and 2.2 Å for Li", "hse06_gap_eV": 4.91, "r2scan_rvv10_gap_without_spin_orbit_coupling_eV": 3.9, "spin_orbit_coupling_included": true, "bare_ionisation_energy_eV": 9.98, "bare_electron_affinity_eV": 5.07}, "film": {"formula": "Ca2Ta2O7", "space_group": "Fd-3m", "lattice_lengths_A": [10.412, 10.412, 10.412], "face": "(110)", "cells_in_the_ending": 1, "outer_planes_before_relaxing": "O₂, CaTa at 0.4 Å, O₂ at 0.8 Å, Ca₂Ta₂O₆ at 2.3 Å (the cut goes through a plane of O₄, and leaves it partly filled, with O₂)", "on_the_relaxed_bare_face": "each element's outermost atom lies at a depth of 0.0 Å for O, 0.5 Å for Ca and 0.5 Å for Ta", "note": "The lattice lengths are the unstrained crystal's, and the bare levels the strained film's.", "hse06_gap_eV": 3.71, "r2scan_rvv10_gap_without_spin_orbit_coupling_eV": 2.78, "spin_orbit_coupling_included": true, "bare_ionisation_energy_eV": 6.08, "bare_electron_affinity_eV": 2.37}, "fit": "1 cell of Ca₂Ta₂O₇(110) on 2 of LiTa₃O₈(110), with [1-10] along [1-10], in 74.6 Å² and 254 atoms; the film is strained by +0.8% and −3.5% in the plane and +1.1% along its normal", "values": {"valence_offset_eV": 1.51, "conduction_offset_eV": 0.32, "work_of_separation_J_per_m2": 1.19, "shortest_distance_across_A": 1.92, "interface_dipole_eV": -2.38, "alignment": "staggered (type II), with the lower conduction edge in LiTa₃O₈ and the higher valence edge in Ca₂Ta₂O₇"}, "standard_errors": {}, "definitions": {"valence_offset_eV": "The film's valence edge less the substrate's.", "conduction_offset_eV": "The film's conduction edge less the substrate's.", "work_of_separation_J_per_m2": "The energy to part the interface into two relaxed slabs, with the film still strained.", "shortest_distance_across_A": "The shortest distance between an atom of the substrate and one of the film.", "interface_dipole_eV": "How far joining raises the film's levels against the substrate's, from where a common vacuum level puts them."}, "search": ["the learned potential PET-MAD, with D3's dispersion, relaxed 32 placings of 2 pairs of endings, and has a work of separation of 1.19 J/m² for this one", "LiTa₃O₈ ends, before relaxing and in one cell of its face, in O, O at 1.3 Å, LiTaO at 1.8 Å, O at 2.1 Å (the cut goes through a plane of O₂, and leaves it partly filled, with O)", "Ca₂Ta₂O₇ ends, before relaxing and in one cell of its face, in O₂, CaTa at 0.4 Å, O₂ at 0.8 Å, Ca₂Ta₂O₆ at 2.3 Å (the cut goes through a plane of O₄, and leaves it partly filled, with O₂)"], "other_endings": ["in the same DFT with LiTa₃O₈ ending in Li, O at 0.6 Å, O at 1.8 Å, TaO at 2.4 Å (the cut goes through a plane of O₂, and leaves it partly filled, with O), which ranks 0.47 J/m² behind: valence offset +1.94 eV, conduction offset +0.74 eV, dipole +0.66 eV and work of separation 0.72 J/m², with a bare ionisation energy of 7.36 eV for LiTa₃O₈ and O–Li nearest across (its joined cell's furthest atom, of Li, moved 0.56 Å)"], "bonding": "shortest distance across 1.92 Å (O–Li, the film's atom first); contacts within 1.17 times their covalent radii and 0.7 Å of both atoms' shortest: O–Li 1.3 per nm² at 1.92 Å, O–Ta 2.7 per nm² at 1.92–2.24 Å, Ta–O 1.3 per nm² at 1.94 Å, Ca–O 4.0 per nm² at 2.29–2.63 Å", "structure": {"cell_A": [[-0.063, 7.421, 0.0], [-10.054, 0.0, 0.0], [0.0, 0.0, 56.0]], "symbols": "O O Ta Li O O O O Ta Ta O O O O Ta Ta O O O O Li Ta O O O O Ta Li O O O O Ta Ta O O O O Ta Ta O O O O Li Ta O O O O Ta Li O O O O Ta Ta O O O O Ta Ta O O O O Li Ta O O O O Ta Li O O O O Ta Ta O O O O Ta Ta O O O O Li Ta O O O O Ta Li O O O O Ta Ta O O O O Ta Ta O O O O Li Ta O O O O Ta Li O O O O Ta Ta O O O O Ta Ta O O O O Li Ta O O O O Ca Ta O O Ca Ca Ta Ta O O O O O O O O O O Ca Ca Ta Ta O O O O Ca Ca Ta Ta O O O O O O O O O O Ca Ca Ta Ta O O O O Ca Ca Ta Ta O O O O O O O O O O Ca Ca Ta Ta O O O O Ca Ca Ta Ta O O O O O O O O O O Ca Ca Ta Ta O O O O Ca Ca Ta Ta O O O O O O O O Ca Ta O O", "substrate_atoms": 144, "positions_from_the_learned_potential_A": [[-3.47, 0.21, 6.76], [-0.64, 1.63, 8.1], [-4.04, 0.64, 8.32], [-4.16, 4.19, 9.0], [-3.21, 2.46, 8.75], [-5.08, 6.38, 8.84], [-2.41, 0.1, 9.53], [-1.02, 4.07, 9.54], [-1.56, 2.24, 9.64], [-1.48, 5.95, 9.99], [-4.97, 1.33, 10.61], [-3.21, 5.09, 10.56], [-2.41, 2.25, 11.44], [-0.64, 6.09, 11.64], [-3.98, 1.49, 12.23], [-3.97, 5.08, 12.36], [-4.74, 3.4, 12.42], [-3.15, 7.15, 12.46], [-0.56, 0.89, 13.24], [-2.39, 4.85, 13.31], [-1.45, 3.03, 13.57], [-1.49, 6.64, 13.6], [-4.9, 5.74, 14.03], [-3.2, 1.99, 14.13], [-2.21, 6.89, 15.31], [-0.51, 3.14, 15.41], [-3.91, 2.25, 15.84], [-3.96, 5.86, 15.87], [-3.02, 4.03, 16.13], [-4.79, 0.57, 16.2], [-2.25, 1.71, 16.94], [-0.68, 5.51, 17.0], [-1.4, 3.79, 17.1], [-1.45, 7.39, 17.12], [-4.76, 2.82, 17.84], [-3.07, 6.61, 17.9], [-2.27, 3.77, 18.81], [-0.52, 0.14, 18.87], [-3.9, 2.99, 19.59], [-3.94, 6.59, 19.61], [-4.66, 4.86, 19.71], [-3.03, 1.24, 19.77], [-0.49, 2.38, 20.51], [-2.32, 6.34, 20.58], [-1.38, 4.52, 20.84], [-1.37, 0.71, 20.87], [-4.84, 7.23, 21.3], [-3.13, 3.48, 21.4], [-2.08, 0.96, 22.58], [-0.44, 4.63, 22.68], [-3.85, 3.74, 23.11], [-3.9, 7.35, 23.14], [-2.96, 5.52, 23.4], [-4.72, 2.06, 23.47], [-2.18, 3.2, 24.22], [-0.57, 7.01, 24.3], [-1.36, 5.33, 24.33], [-1.29, 1.48, 24.44], [-4.69, 4.31, 25.06], [-2.87, 0.62, 25.19], [-2.13, 5.25, 26.07], [-0.43, 1.67, 26.19], [-3.86, 4.47, 26.83], [-3.78, 0.73, 26.88], [-4.45, 6.37, 26.92], [-2.93, 2.71, 27.07], [-0.32, 3.96, 27.9], [-2.27, 0.55, 28.13], [-1.39, 5.86, 27.9], [-1.29, 2.34, 28.32], [-4.86, 1.01, 28.52], [-2.95, 4.82, 28.56], [-8.5, 0.21, 6.76], [-5.67, 1.63, 8.1], [-9.07, 0.64, 8.32], [-9.19, 4.19, 9.0], [-8.23, 2.46, 8.75], [-10.1, 6.38, 8.84], [-7.43, 0.1, 9.53], [-6.04, 4.07, 9.54], [-6.59, 2.24, 9.64], [-6.51, 5.95, 9.99], [-10.0, 1.33, 10.61], [-8.24, 5.09, 10.56], [-7.43, 2.25, 11.44], [-5.67, 6.09, 11.64], [-9.01, 1.49, 12.23], [-9.0, 5.08, 12.36], [-9.76, 3.4, 12.42], [-8.18, 7.15, 12.46], [-5.58, 0.89, 13.24], [-7.41, 4.85, 13.31], [-6.47, 3.03, 13.57], [-6.52, 6.64, 13.6], [-9.93, 5.74, 14.03], [-8.22, 1.99, 14.13], [-7.24, 6.89, 15.31], [-5.53, 3.14, 15.41], [-8.94, 2.25, 15.84], [-8.99, 5.86, 15.87], [-8.05, 4.03, 16.13], [-9.81, 0.57, 16.2], [-7.27, 1.71, 16.94], [-5.71, 5.51, 17.0], [-6.43, 3.79, 17.1], [-6.47, 7.39, 17.12], [-9.79, 2.82, 17.84], [-8.1, 6.61, 17.9], [-7.3, 3.77, 18.81], [-5.55, 0.14, 18.87], [-8.92, 2.99, 19.59], [-8.97, 6.59, 19.61], [-9.69, 4.86, 19.71], [-8.06, 1.24, 19.77], [-5.52, 2.38, 20.51], [-7.35, 6.34, 20.58], [-6.41, 4.52, 20.84], [-6.39, 0.71, 20.87], [-9.86, 7.23, 21.3], [-8.16, 3.48, 21.4], [-7.11, 0.96, 22.58], [-5.47, 4.63, 22.68], [-8.88, 3.74, 23.11], [-8.92, 7.35, 23.14], [-7.98, 5.52, 23.4], [-9.75, 2.06, 23.47], [-7.23, 3.21, 24.24], [-5.67, 7.0, 24.27], [-6.36, 5.28, 24.36], [-6.34, 1.47, 24.43], [-9.73, 4.27, 25.09], [-7.95, 0.73, 25.3], [-7.25, 5.29, 26.1], [-5.38, 1.64, 26.09], [-8.87, 4.45, 26.72], [-8.8, 0.69, 27.02], [-9.44, 6.31, 27.22], [-7.94, 2.86, 27.21], [-5.45, 3.97, 27.74], [-7.25, 0.55, 28.02], [-5.91, 6.66, 28.31], [-6.31, 2.35, 28.49], [-9.83, 1.33, 28.61], [-7.31, 2.58, 29.92], [-4.76, 2.91, 49.24], [-4.78, 5.91, 49.22], [-3.59, 0.72, 48.77], [-3.82, 4.41, 48.76], [-2.22, 5.79, 48.55], [-2.21, 3.02, 48.52], [-6.23, 6.31, 47.16], [-6.18, 2.52, 47.14], [-1.23, 6.19, 46.98], [-1.2, 2.65, 46.96], [-4.71, 0.71, 46.99], [-7.17, 4.41, 46.82], [-0.4, 4.42, 47.03], [-1.4, 0.7, 47.38], [-4.27, 4.4, 46.94], [-7.73, 0.7, 46.99], [-2.41, 5.91, 45.57], [-9.87, 6.67, 45.73], [-9.83, 2.15, 45.74], [-2.37, 2.93, 45.56], [-8.62, 4.42, 45.2], [-3.74, 0.71, 45.02], [-3.73, 4.42, 45.06], [-8.54, 0.7, 45.34], [-4.84, 2.93, 44.72], [-7.37, 2.15, 44.7], [-7.41, 6.68, 44.7], [-4.86, 5.89, 44.71], [-1.13, 2.56, 43.28], [-1.15, 6.27, 43.28], [-6.15, 2.56, 43.28], [-6.18, 6.27, 43.28], [-9.94, 4.42, 43.28], [-2.37, 0.7, 43.28], [-5.45, 0.71, 43.28], [-6.85, 4.41, 43.28], [-9.33, 0.7, 43.28], [-2.97, 4.41, 43.28], [-7.41, 2.15, 41.84], [-4.9, 2.97, 41.84], [-4.92, 5.86, 41.84], [-7.44, 6.69, 41.84], [-3.62, 0.71, 41.42], [-8.68, 4.41, 41.42], [-8.65, 0.71, 41.42], [-3.66, 4.42, 41.42], [-9.95, 6.68, 41.0], [-2.41, 5.86, 41.01], [-2.39, 2.98, 41.0], [-9.92, 2.14, 41.0], [-6.18, 6.27, 39.56], [-6.15, 2.56, 39.56], [-1.16, 6.27, 39.56], [-1.13, 2.56, 39.56], [-4.88, 0.71, 39.56], [-7.43, 4.41, 39.56], [-0.45, 4.42, 39.56], [-1.79, 0.7, 39.56], [-4.34, 4.42, 39.56], [-7.97, 0.7, 39.56], [-2.41, 5.87, 38.12], [-9.96, 6.68, 38.12], [-9.92, 2.15, 38.12], [-2.38, 2.98, 38.12], [-8.68, 4.42, 37.7], [-3.62, 0.7, 37.7], [-3.66, 4.42, 37.7], [-8.65, 0.71, 37.7], [-4.9, 2.97, 37.28], [-7.41, 2.15, 37.29], [-7.44, 6.69, 37.28], [-4.93, 5.85, 37.28], [-1.05, 2.54, 35.93], [-1.07, 6.32, 35.87], [-6.19, 2.54, 35.86], [-6.22, 6.27, 35.87], [-9.91, 4.42, 35.84], [-2.34, 0.72, 35.88], [-5.43, 0.71, 35.87], [-6.83, 4.41, 35.87], [-9.33, 0.72, 35.86], [-2.94, 4.39, 35.83], [-7.42, 2.14, 34.46], [-4.84, 2.93, 34.43], [-4.9, 5.88, 34.42], [-7.44, 6.7, 34.46], [-3.72, 0.73, 34.14], [-8.62, 4.43, 33.96], [-8.55, 0.69, 33.79], [-3.76, 4.42, 34.02], [-9.91, 6.66, 33.48], [-2.39, 5.95, 33.68], [-2.36, 2.92, 33.42], [-9.79, 2.24, 33.32], [-6.21, 6.37, 32.17], [-6.23, 2.54, 31.96], [-1.3, 6.21, 32.23], [-1.11, 2.63, 32.11], [-4.71, 0.74, 32.2], [-7.07, 4.45, 32.52], [-0.49, 4.47, 31.92], [-1.37, 0.71, 31.84], [-4.11, 4.46, 32.14], [-7.78, 0.64, 32.17], [-2.51, 5.99, 30.78], [-1.78, 2.66, 30.16], [-3.56, 0.71, 30.38], [-4.0, 4.69, 30.18], [-4.76, 2.99, 30.02], [-5.27, 5.97, 29.99]], "relaxed_positions_A": [[-3.47, 0.21, 6.76], [-0.64, 1.63, 8.1], [-4.04, 0.64, 8.32], [-4.16, 4.19, 9.0], [-3.21, 2.46, 8.75], [-5.08, 6.38, 8.84], [-2.41, 0.1, 9.53], [-1.02, 4.07, 9.54], [-1.56, 2.24, 9.64], [-1.48, 5.95, 9.99], [-4.97, 1.33, 10.61], [-3.21, 5.09, 10.56], [-2.41, 2.25, 11.44], [-0.64, 6.09, 11.64], [-3.98, 1.49, 12.23], [-3.97, 5.08, 12.36], [-4.74, 3.4, 12.42], [-3.15, 7.15, 12.46], [-0.56, 0.89, 13.24], [-2.39, 4.85, 13.31], [-1.45, 3.03, 13.57], [-1.49, 6.64, 13.6], [-4.9, 5.74, 14.03], [-3.2, 1.99, 14.13], [-2.21, 6.89, 15.31], [-0.51, 3.14, 15.41], [-3.91, 2.25, 15.84], [-3.96, 5.86, 15.87], [-3.02, 4.03, 16.13], [-4.79, 0.57, 16.2], [-2.25, 1.71, 16.94], [-0.68, 5.51, 17.0], [-1.4, 3.79, 17.1], [-1.45, 7.39, 17.12], [-4.76, 2.82, 17.84], [-3.07, 6.61, 17.9], [-2.27, 3.77, 18.81], [-0.52, 0.14, 18.87], [-3.9, 2.99, 19.59], [-3.94, 6.59, 19.61], [-4.66, 4.86, 19.71], [-3.03, 1.24, 19.77], [-0.49, 2.38, 20.51], [-2.32, 6.34, 20.58], [-1.38, 4.52, 20.84], [-1.37, 0.71, 20.87], [-4.84, 7.23, 21.3], [-3.13, 3.48, 21.4], [-2.08, 0.96, 22.58], [-0.44, 4.63, 22.68], [-3.85, 3.74, 23.11], [-3.9, 7.35, 23.14], [-2.96, 5.52, 23.4], [-4.72, 2.06, 23.47], [-2.18, 3.2, 24.22], [-0.57, 7.0, 24.3], [-1.37, 5.31, 24.34], [-1.29, 1.47, 24.44], [-4.69, 4.31, 25.06], [-2.87, 0.63, 25.2], [-2.13, 5.24, 26.07], [-0.44, 1.67, 26.19], [-3.86, 4.48, 26.85], [-3.79, 0.74, 26.89], [-4.46, 6.37, 26.92], [-2.94, 2.71, 27.07], [-0.33, 3.97, 27.91], [-2.28, 0.56, 28.12], [-1.4, 5.87, 27.91], [-1.31, 2.36, 28.33], [-4.87, 1.0, 28.54], [-2.97, 4.83, 28.57], [-8.5, 0.21, 6.76], [-5.67, 1.63, 8.1], [-9.07, 0.64, 8.32], [-9.19, 4.19, 9.0], [-8.23, 2.46, 8.75], [-10.1, 6.38, 8.84], [-7.43, 0.1, 9.53], [-6.04, 4.07, 9.54], [-6.59, 2.24, 9.64], [-6.51, 5.95, 9.99], [-10.0, 1.33, 10.61], [-8.24, 5.09, 10.56], [-7.43, 2.25, 11.44], [-5.67, 6.09, 11.64], [-9.01, 1.49, 12.23], [-9.0, 5.08, 12.36], [-9.76, 3.4, 12.42], [-8.18, 7.15, 12.46], [-5.58, 0.89, 13.24], [-7.41, 4.85, 13.31], [-6.47, 3.03, 13.57], [-6.52, 6.64, 13.6], [-9.93, 5.74, 14.03], [-8.22, 1.99, 14.13], [-7.24, 6.89, 15.31], [-5.53, 3.14, 15.41], [-8.94, 2.25, 15.84], [-8.99, 5.86, 15.87], [-8.05, 4.03, 16.13], [-9.81, 0.57, 16.2], [-7.27, 1.71, 16.94], [-5.71, 5.51, 17.0], [-6.43, 3.79, 17.1], [-6.47, 7.39, 17.12], [-9.79, 2.82, 17.84], [-8.1, 6.61, 17.9], [-7.3, 3.77, 18.81], [-5.55, 0.14, 18.87], [-8.92, 2.99, 19.59], [-8.97, 6.59, 19.61], [-9.69, 4.86, 19.71], [-8.06, 1.24, 19.77], [-5.52, 2.38, 20.51], [-7.35, 6.34, 20.58], [-6.41, 4.52, 20.84], [-6.39, 0.71, 20.87], [-9.86, 7.23, 21.3], [-8.16, 3.48, 21.4], [-7.11, 0.96, 22.58], [-5.47, 4.63, 22.68], [-8.88, 3.74, 23.11], [-8.92, 7.35, 23.14], [-7.98, 5.52, 23.4], [-9.75, 2.06, 23.47], [-7.23, 3.21, 24.24], [-5.67, 7.0, 24.28], [-6.36, 5.27, 24.37], [-6.34, 1.46, 24.43], [-9.72, 4.28, 25.1], [-7.95, 0.75, 25.31], [-7.26, 5.3, 26.09], [-5.39, 1.65, 26.09], [-8.88, 4.47, 26.73], [-8.81, 0.72, 27.04], [-9.45, 6.33, 27.23], [-7.95, 2.88, 27.22], [-5.47, 3.97, 27.72], [-7.26, 0.57, 28.03], [-5.92, 6.66, 28.32], [-6.3, 2.36, 28.51], [-9.83, 1.36, 28.63], [-7.32, 2.6, 29.92], [-4.76, 2.91, 49.26], [-4.78, 5.91, 49.24], [-3.59, 0.72, 48.79], [-3.82, 4.41, 48.77], [-2.22, 5.79, 48.56], [-2.22, 3.02, 48.54], [-6.23, 6.31, 47.17], [-6.19, 2.52, 47.15], [-1.23, 6.19, 46.99], [-1.2, 2.65, 46.98], [-4.71, 0.71, 47.01], [-7.17, 4.41, 46.83], [-0.4, 4.42, 47.05], [-1.4, 0.7, 47.39], [-4.27, 4.4, 46.96], [-7.73, 0.7, 47.0], [-2.41, 5.91, 45.59], [-9.87, 6.67, 45.75], [-9.83, 2.15, 45.75], [-2.38, 2.93, 45.57], [-8.62, 4.41, 45.22], [-3.74, 0.7, 45.03], [-3.74, 4.42, 45.08], [-8.54, 0.7, 45.36], [-4.84, 2.93, 44.73], [-7.37, 2.15, 44.72], [-7.41, 6.68, 44.71], [-4.86, 5.89, 44.73], [-1.13, 2.56, 43.3], [-1.16, 6.27, 43.3], [-6.15, 2.56, 43.3], [-6.18, 6.27, 43.3], [-9.94, 4.42, 43.3], [-2.37, 0.7, 43.3], [-5.45, 0.71, 43.3], [-6.85, 4.41, 43.3], [-9.33, 0.7, 43.3], [-2.97, 4.41, 43.3], [-7.41, 2.15, 41.85], [-4.9, 2.97, 41.86], [-4.93, 5.85, 41.85], [-7.44, 6.69, 41.85], [-3.62, 0.71, 41.44], [-8.68, 4.41, 41.44], [-8.65, 0.7, 41.44], [-3.66, 4.42, 41.44], [-9.96, 6.68, 41.02], [-2.41, 5.86, 41.02], [-2.39, 2.98, 41.02], [-9.92, 2.14, 41.02], [-6.18, 6.27, 39.58], [-6.15, 2.56, 39.58], [-1.16, 6.27, 39.58], [-1.13, 2.56, 39.58], [-4.88, 0.71, 39.58], [-7.43, 4.41, 39.58], [-0.46, 4.42, 39.58], [-1.79, 0.7, 39.58], [-4.34, 4.41, 39.58], [-7.97, 0.7, 39.58], [-2.41, 5.86, 38.13], [-9.96, 6.68, 38.13], [-9.92, 2.14, 38.13], [-2.38, 2.98, 38.13], [-8.68, 4.42, 37.72], [-3.62, 0.7, 37.72], [-3.66, 4.42, 37.72], [-8.65, 0.71, 37.72], [-4.9, 2.96, 37.3], [-7.41, 2.15, 37.3], [-7.44, 6.69, 37.3], [-4.93, 5.85, 37.3], [-1.05, 2.54, 35.96], [-1.07, 6.32, 35.89], [-6.19, 2.55, 35.87], [-6.22, 6.27, 35.89], [-9.92, 4.42, 35.86], [-2.34, 0.72, 35.88], [-5.44, 0.7, 35.88], [-6.83, 4.41, 35.88], [-9.33, 0.72, 35.87], [-2.94, 4.39, 35.83], [-7.42, 2.15, 34.47], [-4.85, 2.94, 34.44], [-4.89, 5.87, 34.43], [-7.45, 6.7, 34.48], [-3.72, 0.74, 34.15], [-8.61, 4.43, 33.98], [-8.55, 0.69, 33.81], [-3.76, 4.41, 34.03], [-9.92, 6.67, 33.5], [-2.39, 5.94, 33.67], [-2.37, 2.92, 33.44], [-9.81, 2.23, 33.35], [-6.22, 6.36, 32.18], [-6.24, 2.55, 31.99], [-1.29, 6.22, 32.23], [-1.11, 2.63, 32.13], [-4.72, 0.74, 32.21], [-7.09, 4.45, 32.52], [-0.49, 4.47, 31.93], [-1.41, 0.72, 31.85], [-4.11, 4.46, 32.15], [-7.77, 0.65, 32.18], [-2.51, 5.99, 30.8], [-1.8, 2.68, 30.16], [-3.57, 0.72, 30.4], [-4.0, 4.71, 30.2], [-4.77, 2.99, 30.01], [-5.27, 5.98, 29.99]], "largest_force_eV_per_A": 0.073}, "notes_on_the_results": {"warnings": ["LiTa₃O₈'s bare levels, and so the dipole, are those of its partly filled plane, and may be far from a real surface's. So may the line-up, where the crystals hardly bond.", "Ca₂Ta₂O₇'s bare levels, and so the dipole, are those of its partly filled plane, and may be far from a real surface's. So may the line-up, where the crystals hardly bond.", "The joined cell has rearranged, moving an atom of O in LiTa₃O₈ by 2.9 Å, and another search could end elsewhere.", "The crystals have begun to react or mix, and the values include that. These atoms have lost at least half of their shortest bonds to their own crystal, and are bonded to the other: 1 O of Ca₂Ta₂O₇ (from Ta to Ta)."]}, "run_times": ["structure search with the learned potential PET-MAD and D3 (254 atoms): 598 s on 16 vCPUs (Intel Xeon).", "r²SCAN+rVV10 potentials and edges of a bulk crystal in our DFT code, 2 runs (22 to 24 atoms): 8 to 10 s each on 16 vCPUs (AMD EPYC).", "HSE06 band edges of a bulk crystal in our DFT code, 2 runs (22 to 24 atoms): 12 to 15 s each on 60 vCPUs (AMD EPYC, Intel Xeon).", "r²SCAN+rVV10 relaxation of a slab in our DFT code, 5 runs (110 to 254 atoms): 84 to 1,175 s each on 16 vCPUs (Intel Xeon).", "r²SCAN+rVV10 single point of a slab in our DFT code, 5 runs (110 to 254 atoms): 72 to 398 s each on 16 vCPUs (Intel Xeon)."]}